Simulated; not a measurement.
{"series": "incorporation of an adatom, as the crystal changes (dopant: Ga; its sublattice: cation sites; face: (11-20); cover: none)", "what_changes": "the crystal", "about": "These values are gathered from the members' own records, and the series may have further members that aren't given here. A pair of members is compared in the methods that have both. The methods disagree on it if two put it in opposite orders, each by more than any stated margin, and it's otherwise too close to tell if one is within that margin. Signs are counted likewise. A percentage is null where the mean size is within the margin. Agreement between methods doesn't show that they're right.", "quantities": [{"quantity": "the incorporation energy, in eV", "methods_and_checks": ["Plane-wave PAW DFT on slabs in the DFT code, with no zero-point terms. A learned potential proposed the structures, r²SCAN+rVV10 converged them, and any other method is a single point on those. This sort of energy hasn't been checked against measurements. RPBE has no dispersion term, so can put a state that dispersion binds, as it does a large adsorbed molecule, far too high. The methods' agreement is therefore also counted without it."], "members": [{"member": "AlN", "note": "Its own record lists a doubt.", "r²SCAN+rVV10": 1.74, "HSE06-D3(BJ)": 1.72, "rev-vdW-DF2": 1.73, "RPBE": 1.74}, {"member": "InN", "note": "Its own record lists a doubt.", "r²SCAN+rVV10": -1.27, "HSE06-D3(BJ)": -1.31, "rev-vdW-DF2": -1.18, "RPBE": -1.18}], "agreement": {"margin": 0.03, "all methods but RPBE": {"on_each_member's_sign": {"agree": 2, "disagree": 0}, "on_each_pair's_order": {"agree": 1, "disagree": 0}}, "all methods": {"on_each_member's_sign": {"agree": 2, "disagree": 0}, "on_each_pair's_order": {"agree": 1, "disagree": 0}}, "HSE06-D3(BJ) against r²SCAN+rVV10": {"on_each_member's_sign": {"agree": 2, "disagree": 0}, "on_each_pair's_order": {"agree": 1, "disagree": 0}, "mean_difference": -0.03, "mean_absolute_difference_as_percent_of_the_mean_size": 2.0, "mean_absolute_difference_in_changes_between_members_as_percent_of_their_mean_size": 0.7}, "rev-vdW-DF2 against r²SCAN+rVV10": {"on_each_member's_sign": {"agree": 2, "disagree": 0}, "on_each_pair's_order": {"agree": 1, "disagree": 0}, "mean_difference": 0.04, "mean_absolute_difference_as_percent_of_the_mean_size": 3.3, "mean_absolute_difference_in_changes_between_members_as_percent_of_their_mean_size": 3.3}, "RPBE against r²SCAN+rVV10": {"on_each_member's_sign": {"agree": 2, "disagree": 0}, "on_each_pair's_order": {"agree": 1, "disagree": 0}, "mean_difference": 0.045, "mean_absolute_difference_as_percent_of_the_mean_size": 3.0, "mean_absolute_difference_in_changes_between_members_as_percent_of_their_mean_size": 3.0}}}]}